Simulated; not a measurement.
{"material": "P6₃/mmc Cr₂AlC(10-10) on I-42d ZnGeAs₂(101)", "family": "metals on semiconductors and insulators", "design": {"substrate": "ZnGeAs2", "film": "Cr2AlC", "fit": 1}, "method": "One abrupt interface between two stoichiometric slabs in vacuum, at 0 K, with the film strained to the substrate. Indices are on the axes of each space group's standard setting. Each crystal was relaxed beforehand in r²SCAN+rVV10 in VASP. The learned potential PET-MAD ranked its faces and endings, and with D3 chose the arrangement, and but for magnetic metals and some other magnets set the film's thinning and inner displacements and each slab's far face, which DFT holds as they are. r²SCAN+rVV10 in our DFT code (PAW, 480 eV, dipole correction) relaxed up to 6 Å on each side of the interface, and the same atoms of each slab alone, for up to three pairs of endings. The values are those of the pair with the highest work of separation less the cost of its two cuts, which is the potential's less what the bare slabs gain in DFT. Band edges are those of the unstrained bulk crystals in HSE06, plus any spin–orbit shift from r²SCAN in VASP, lined up by the atoms' potentials in each slab's middle, and followed to the interface along any field there.", "check_against_measurements": {"summary": "The barriers were compared with published measurements on 249 pairs, whatever face was measured and with a pair's two barriers related by its measured gap, and were 0.45 eV off for electrons and 0.53 for holes (root mean square), with the largest misses on wide gaps. Their differences between two substrates under one metal beat predicting none, though for electrons only narrowly without the gaps of over 5 eV, but those between two metals on one substrate didn't: they were 0.44 eV off against 0.38, though 70% of those measured at 0.2 eV or more had the right sign. The works were compared with those of 62 pairs, mostly from liquid drops on ceramics or glass and then raised by 28% (the median by which the solid metals' calculated surface energies exceed their liquids' measured surface tensions), and were 0.76 J/m² too high on average, most of all on nitrides, SiC and diamond, and their differences were worse than predicting none (1.04 against 0.54 J/m²). The dipole is unchecked. Where two metals' barriers were calculated to differ by 0.65 eV or more, the measured difference was typically a third of that, so a ranking of metals is the calculation's, and may not hold in real contacts. The 25 electron barriers that were calculated at 0.6 eV or less, with 1.5 eV or more for holes, were 0.5 eV too low on average. About a fifth of the library was added after this comparison: most of its magnets, ordered alloys and semimetals, every crystal of over 24 atoms, and those with Pr, Nd or a noble gas. Eleven electron barriers with those metals, seven of them Cr's, were then 0.77 eV off, or 0.43 without Cr on BN, which was 2.2 eV too low. Three more were stopped unfinished.", "properties": {"electron barrier": {"bar": "missed, with an error in a change of substrate of 0.63 eV, against a bar of 0.40 and 1.31 for predicting no change", "least_change_taken_as_resolved": "0.65 eV"}, "hole barrier": {"bar": "missed, with an error in a change of substrate of 0.80 eV, against a bar of 0.40 and 1.71 for predicting no change", "least_change_taken_as_resolved": "0.8 eV"}}, "failed": {"a barrier's change between two metals on one substrate": "an error of 0.44 eV, against a bar of 0.40 and 0.38 for predicting no change", "work of separation": "an error in a change of 1.04 J/m², against a bar of 0.45 and 0.54 for predicting no change"}}, "known_limit": "Against measurements of liquid metals on crystals with a gap, this method's works of separation did worse than predicting no change. They are those of ideal, clean faces, and can be many times the measured ones, above all on diamond, SiC and nitrides. Our DFT code often warns that a k-mesh, which is shifted off Γ, lacks the crystal's symmetry. For 107 bulk crystals with that warning, the HSE06 gaps were within 0.1 eV of VASP's. Its effect on the slabs is untested.", "warnings": ["Cr₂AlC is taken to have no magnetic order, and so has no spin here, whether or not r²SCAN would give it a moment.", "Nothing tests how far the two crystals would react in time, or whether this interface could be grown. Other faces, endings or oxygen contents can give very different values."], "caution": "Some of these results are doubtful; see the notes after them.", "substrate": {"formula": "ZnGeAs2", "space_group": "I-42d", "lattice_lengths_A": [5.655, 5.655, 11.166], "face": "(101)", "cells_in_the_ending": 2, "outer_planes_before_relaxing": "Zn, As at 0.6 Å, Zn at 1.3 Å, As₂ at 1.9 Å", "on_the_relaxed_bare_face": "each element's outermost atom lies at a depth of 0.0 Å for As, 0.5 Å for Zn and 2.1 Å for Ge", "hse06_gap_eV": 1.02, "r2scan_rvv10_gap_without_spin_orbit_coupling_eV": 0.65, "spin_orbit_coupling_included": true, "bare_ionisation_energy_eV": 4.98, "bare_electron_affinity_eV": 3.95}, "film": {"formula": "Cr2AlC", "space_group": "P6_3/mmc", "lattice_lengths_A": [2.824, 2.824, 12.603], "face": "(10-10)", "cells_in_the_ending": 1, "outer_planes_before_relaxing": "Al, Cr₂ at 0.8 Å, C₂ at 1.6 Å, Cr₂Al at 2.4 Å", "on_the_relaxed_bare_face": "each element's outermost atom lies at a depth of 0.0 Å for Al, 1.0 Å for Cr and 1.4 Å for C", "note": "The lattice lengths are the unstrained crystal's, and the bare levels the strained film's.", "bare_work_function_eV": 4.43}, "fit": "2 cells of Cr₂AlC(10-10) on 2 of ZnGeAs₂(101), with [1-210] along [010], in 70.8 Å² and 160 atoms; the film is strained by +0.1% and −0.7% in the plane and +0.9% along its normal", "values": {"electron_barrier_eV": 0.65, "hole_barrier_eV": 0.38, "work_of_separation_J_per_m2": 1.51, "shortest_distance_across_A": 2.09, "interface_dipole_eV": -0.17}, "standard_errors": {}, "definitions": {"electron_barrier_eV": "The substrate's conduction edge less the Fermi level.", "hole_barrier_eV": "The Fermi level less the substrate's valence edge.", "work_of_separation_J_per_m2": "The energy to part the interface into two relaxed slabs, with the film still strained.", "shortest_distance_across_A": "The shortest distance between an atom of the substrate and one of the film.", "interface_dipole_eV": "How far joining raises the film's levels against the substrate's, from where a common vacuum level puts them."}, "search": ["the learned potential PET-MAD, with D3's dispersion, relaxed 32 placings, and has a work of separation of 1.43 J/m² for this one", "ZnGeAs₂(101) is made neutral by a partly filled outer plane, and ends, before relaxing and in 2 cells of its face, in Zn, As at 0.6 Å, Zn at 1.3 Å, As₂ at 1.9 Å", "Cr₂AlC ends, before relaxing and in one cell of its face, in Al, Cr₂ at 0.8 Å, C₂ at 1.6 Å, Cr₂Al at 2.4 Å"], "other_endings": [], "bonding": "shortest distance across 2.09 Å (C–Zn, the film's atom first); contacts within 1.17 times their covalent radii and 0.7 Å of both atoms' shortest: C–Zn 1.4 per nm² at 2.09 Å, Cr–As 8.5 per nm² at 2.45–2.81 Å, Al–As 4.2 per nm² at 2.48–2.63 Å, Cr–Zn 4.2 per nm² at 2.61–2.86 Å, Cr–Ge 1.4 per nm² at 2.70 Å, Al–Ge 1.4 per nm² at 2.79 Å", "structure": {"cell_A": [[5.655, 0.0, 0.0], [0.0, 12.516, 0.0], [0.0, 0.0, 51.2]], "symbols": "Zn As Zn As As Ge Ge As As Ge Ge As As Zn Zn As As Zn Zn As As Ge Ge As As Ge Ge As As Zn Zn As As Zn Zn As As Ge Ge As As Ge Ge As As Zn Zn As As Zn Zn As As Ge Ge As As Ge Ge As As Zn Zn As As Zn Zn As As Ge Ge As As Ge Ge As As Zn As Zn Al Cr Cr C C Cr Cr Al Cr Cr Al C C Cr Cr Al Cr Cr Al C C Cr Cr Al Cr Cr Al C C Cr Cr Al Cr Cr Al C C Cr Cr Al Al Cr Cr C C Cr Cr Al Cr Cr Al C C Cr Cr Al Cr Cr Al C C Cr Cr Al Cr Cr Al C C Cr Cr Al Cr Cr Al C C Cr Cr Al", "substrate_atoms": 80, "positions_from_the_learned_potential_A": [[0.07, 0.34, 7.06], [1.78, 1.79, 6.54], [0.45, 3.41, 7.78], [4.09, 11.48, 8.0], [1.59, 5.56, 7.91], [2.81, 0.98, 8.6], [0.32, 7.19, 9.11], [1.47, 9.25, 9.02], [4.26, 2.87, 9.27], [5.63, 11.01, 9.86], [2.86, 4.76, 9.85], [1.41, 0.38, 10.53], [4.17, 6.7, 10.58], [0.02, 2.28, 11.16], [2.75, 8.64, 11.08], [4.24, 10.44, 11.79], [1.43, 4.18, 11.77], [2.83, 12.32, 12.41], [0.0, 6.06, 12.41], [4.24, 1.69, 13.04], [1.41, 7.95, 13.04], [2.83, 3.57, 13.67], [0.0, 9.83, 13.67], [1.41, 11.72, 14.3], [4.24, 5.46, 14.3], [0.0, 1.08, 14.93], [2.83, 7.34, 14.93], [1.41, 2.97, 15.56], [4.24, 9.22, 15.56], [0.0, 4.85, 16.19], [2.83, 11.11, 16.19], [4.24, 0.48, 16.82], [1.42, 6.74, 16.82], [2.83, 2.36, 17.45], [0.0, 8.62, 17.45], [4.24, 4.25, 18.09], [1.41, 10.5, 18.09], [2.83, 6.13, 18.71], [0.0, 12.39, 18.71], [1.41, 1.75, 19.35], [4.24, 8.01, 19.35], [0.0, 3.64, 19.98], [2.83, 9.9, 19.98], [1.41, 5.52, 20.6], [4.24, 11.78, 20.6], [0.0, 7.41, 21.24], [2.83, 1.15, 21.24], [4.24, 3.03, 21.87], [1.42, 9.29, 21.87], [2.83, 4.92, 22.5], [0.0, 11.17, 22.5], [4.24, 6.8, 23.13], [1.41, 0.54, 23.13], [2.83, 8.68, 23.76], [0.0, 2.43, 23.76], [1.41, 4.31, 24.39], [4.24, 10.57, 24.39], [0.0, 6.19, 25.02], [2.83, 12.45, 25.02], [1.41, 8.08, 25.65], [4.24, 1.82, 25.65], [0.0, 9.94, 26.23], [2.86, 3.72, 26.25], [4.2, 5.63, 26.92], [1.39, 11.84, 26.86], [2.78, 7.48, 27.68], [0.06, 1.25, 27.51], [4.31, 9.34, 28.14], [1.4, 3.16, 28.1], [2.89, 11.27, 28.66], [5.59, 4.97, 28.8], [1.34, 6.78, 29.66], [4.24, 0.62, 29.33], [5.59, 8.83, 30.21], [2.64, 2.36, 30.01], [1.67, 10.63, 30.67], [4.34, 4.0, 30.74], [2.39, 5.48, 31.5], [3.84, 6.98, 32.88], [3.7, 9.18, 31.66], [1.32, 7.13, 44.66], [2.73, 9.16, 43.76], [2.73, 5.1, 43.76], [1.32, 3.91, 43.32], [1.32, 10.36, 43.31], [2.73, 11.29, 42.36], [2.73, 2.98, 42.36], [2.73, 7.13, 42.3], [1.32, 9.24, 41.57], [1.32, 5.03, 41.57], [1.32, 0.87, 41.68], [2.73, 3.96, 40.75], [2.73, 10.31, 40.76], [4.15, 11.36, 39.93], [4.15, 2.91, 39.93], [4.15, 7.13, 39.92], [2.74, 9.21, 39.14], [2.73, 5.06, 39.14], [2.73, 0.87, 39.13], [1.32, 4.0, 38.33], [1.32, 10.26, 38.33], [2.73, 11.33, 37.51], [2.72, 2.95, 37.5], [2.73, 7.12, 37.55], [1.33, 9.18, 36.74], [1.31, 5.07, 36.7], [1.32, 0.89, 36.68], [2.71, 4.02, 35.88], [2.74, 10.23, 35.91], [4.15, 11.29, 35.1], [4.13, 2.97, 35.08], [4.17, 7.12, 35.29], [2.81, 9.13, 34.33], [2.71, 5.08, 34.24], [2.73, 0.89, 34.25], [1.27, 4.17, 33.21], [1.34, 10.02, 33.45], [2.69, 11.26, 32.82], [2.7, 2.97, 32.62], [1.34, 0.88, 31.87], [4.15, 7.13, 44.66], [5.56, 9.16, 43.76], [5.56, 5.1, 43.76], [4.15, 3.91, 43.32], [4.14, 10.36, 43.31], [5.56, 11.29, 42.36], [5.56, 2.98, 42.36], [5.56, 7.13, 42.3], [4.15, 9.24, 41.57], [4.15, 5.03, 41.57], [4.15, 0.87, 41.68], [5.56, 3.96, 40.75], [5.56, 10.31, 40.76], [1.32, 11.36, 39.93], [1.32, 2.91, 39.93], [1.32, 7.13, 39.92], [5.56, 9.21, 39.14], [5.56, 5.06, 39.14], [5.56, 0.87, 39.13], [4.14, 4.0, 38.33], [4.15, 10.26, 38.33], [5.57, 11.33, 37.51], [5.56, 2.95, 37.49], [5.57, 7.12, 37.56], [4.15, 9.19, 36.75], [4.13, 5.05, 36.72], [4.14, 0.87, 36.71], [5.56, 4.05, 35.85], [5.57, 10.22, 35.91], [1.34, 11.26, 35.05], [1.3, 3.03, 34.97], [1.32, 7.12, 35.09], [5.55, 9.15, 34.35], [5.5, 5.12, 34.23], [5.57, 0.86, 34.27], [4.1, 4.0, 33.46], [4.2, 10.23, 33.42], [0.03, 11.23, 32.76], [5.48, 2.98, 32.71], [4.21, 0.7, 31.84]], "relaxed_positions_A": [[0.07, 0.34, 7.06], [1.78, 1.79, 6.54], [0.45, 3.41, 7.78], [4.09, 11.48, 8.0], [1.59, 5.56, 7.91], [2.81, 0.98, 8.6], [0.32, 7.19, 9.11], [1.47, 9.25, 9.02], [4.26, 2.87, 9.27], [5.63, 11.01, 9.86], [2.86, 4.76, 9.85], [1.41, 0.38, 10.53], [4.17, 6.7, 10.58], [0.02, 2.28, 11.16], [2.75, 8.64, 11.08], [4.24, 10.44, 11.79], [1.43, 4.18, 11.77], [2.83, 12.32, 12.41], [0.0, 6.06, 12.41], [4.24, 1.69, 13.04], [1.41, 7.95, 13.04], [2.83, 3.57, 13.67], [0.0, 9.83, 13.67], [1.41, 11.72, 14.3], [4.24, 5.46, 14.3], [0.0, 1.08, 14.93], [2.83, 7.34, 14.93], [1.41, 2.97, 15.56], [4.24, 9.22, 15.56], [0.0, 4.85, 16.19], [2.83, 11.11, 16.19], [4.24, 0.48, 16.82], [1.42, 6.74, 16.82], [2.83, 2.36, 17.45], [0.0, 8.62, 17.45], [4.24, 4.25, 18.09], [1.41, 10.5, 18.09], [2.83, 6.13, 18.71], [0.0, 12.39, 18.71], [1.41, 1.75, 19.35], [4.24, 8.01, 19.35], [0.0, 3.64, 19.98], [2.83, 9.9, 19.98], [1.41, 5.52, 20.6], [4.24, 11.78, 20.6], [0.0, 7.41, 21.24], [2.83, 1.15, 21.24], [4.24, 3.03, 21.87], [1.42, 9.29, 21.87], [2.83, 4.92, 22.5], [0.0, 11.17, 22.5], [4.24, 6.8, 23.13], [1.41, 0.54, 23.13], [2.83, 8.68, 23.76], [0.0, 2.43, 23.76], [1.41, 4.31, 24.39], [4.24, 10.57, 24.39], [0.0, 6.19, 25.02], [2.83, 12.45, 25.02], [1.41, 8.08, 25.65], [4.24, 1.82, 25.65], [-0.03, 9.93, 26.26], [2.86, 3.72, 26.25], [4.2, 5.63, 26.9], [1.41, 11.8, 26.87], [2.78, 7.49, 27.67], [0.07, 1.21, 27.47], [4.31, 9.34, 28.22], [1.41, 3.11, 28.11], [2.85, 11.26, 28.74], [5.63, 4.94, 28.72], [1.36, 6.73, 29.61], [4.22, 0.65, 29.3], [5.61, 8.72, 30.26], [2.74, 2.46, 30.02], [1.51, 10.69, 30.74], [4.43, 4.08, 30.72], [2.43, 5.4, 31.43], [3.05, 7.18, 33.03], [3.72, 9.24, 31.68], [1.36, 7.16, 44.72], [2.77, 9.18, 43.82], [2.77, 5.13, 43.82], [1.36, 3.93, 43.37], [1.36, 10.38, 43.37], [2.77, 11.31, 42.42], [2.77, 3.0, 42.42], [2.77, 7.15, 42.35], [1.36, 9.26, 41.63], [1.36, 5.05, 41.63], [1.36, 0.9, 41.73], [2.77, 3.98, 40.81], [2.77, 10.33, 40.81], [4.19, 11.38, 39.99], [4.19, 2.93, 39.99], [4.19, 7.15, 39.98], [2.78, 9.23, 39.2], [2.77, 5.09, 39.19], [2.77, 0.9, 39.19], [1.36, 4.03, 38.39], [1.36, 10.29, 38.39], [2.77, 11.35, 37.56], [2.77, 2.98, 37.55], [2.77, 7.15, 37.54], [1.37, 9.2, 36.78], [1.36, 5.1, 36.75], [1.36, 0.91, 36.73], [2.76, 4.05, 35.91], [2.78, 10.26, 35.95], [4.19, 11.34, 35.14], [4.16, 2.96, 35.1], [4.31, 7.13, 35.17], [2.8, 9.25, 34.33], [2.75, 5.03, 34.24], [2.77, 0.92, 34.28], [1.33, 4.11, 33.26], [1.36, 10.19, 33.5], [2.73, 11.36, 32.84], [2.74, 2.95, 32.67], [1.38, 0.92, 31.91], [4.19, 7.16, 44.72], [5.6, 9.18, 43.82], [5.6, 5.13, 43.82], [4.19, 3.93, 43.37], [4.19, 10.38, 43.37], [5.6, 11.31, 42.42], [5.6, 3.0, 42.42], [5.6, 7.15, 42.35], [4.19, 9.26, 41.63], [4.19, 5.05, 41.63], [4.19, 0.9, 41.73], [5.6, 3.98, 40.81], [5.6, 10.33, 40.81], [1.36, 11.38, 39.99], [1.36, 2.93, 39.99], [1.36, 7.15, 39.98], [5.6, 9.23, 39.2], [5.6, 5.09, 39.19], [5.6, 0.9, 39.19], [4.18, 4.03, 38.39], [4.19, 10.29, 38.39], [5.6, 11.34, 37.56], [5.6, 2.98, 37.54], [5.61, 7.15, 37.59], [4.18, 9.21, 36.78], [4.17, 5.09, 36.76], [4.18, 0.9, 36.75], [5.59, 4.04, 35.91], [5.6, 10.26, 35.95], [1.37, 11.34, 35.15], [1.36, 2.99, 35.08], [1.34, 7.15, 35.03], [5.6, 9.27, 34.35], [5.6, 5.02, 34.31], [5.6, 0.9, 34.3], [4.17, 4.02, 33.46], [4.23, 10.3, 33.42], [0.05, 11.37, 32.78], [5.54, 2.96, 32.72], [4.24, 0.74, 31.79]], "largest_force_eV_per_A": 0.075}, "notes_on_the_results": {"warnings": ["ZnGeAs₂'s bare levels, and so the dipole, are those of its partly filled plane, and may be far from a real surface's. So may the line-up, where the crystals hardly bond.", "The joined cell has rearranged, moving an atom of As in ZnGeAs₂ by 1.9 Å, and another search could end elsewhere."]}, "run_times": ["structure search with the learned potential PET-MAD and D3 (160 atoms): 281 s on 16 vCPUs (Intel Xeon).", "r²SCAN+rVV10 potentials and edges of a bulk crystal in our DFT code (8 atoms): 7 s on 16 vCPUs (Intel Xeon).", "HSE06 band edges of a bulk crystal in our DFT code (8 atoms): 28 s on 16 vCPUs (Intel Xeon).", "r²SCAN+rVV10 relaxation of a slab in our DFT code, 3 runs (80 to 160 atoms): 114 to 1,455 s each on 16 vCPUs (Intel Xeon).", "r²SCAN+rVV10 single point of a slab in our DFT code (160 atoms): 401 s on 60 vCPUs (Intel Xeon).", "r²SCAN+rVV10 single point of a slab in our DFT code, 2 runs (80 atoms): 152 to 267 s each on 16 vCPUs (Intel Xeon)."]}